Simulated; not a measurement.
{"formula": "Bi2AuF12", "space_group": "P-1", "property": "band gap", "method": {"name": "HSE06, without phonons or spin–orbit coupling, but for the values that name the coupling", "program": "dft", "known_error": "We have no test on such magnets, and in our tests on 44 magnetic insulators of 3d metals HSE06 missed the measured gap by 0.7 eV on average."}, "notes": ["Whether the gap is direct is judged in the zone of the magnetic cell, which is twice as large as the crystal's primitive cell and folds its bands.", "That is with the moments along c, and is only an estimate, since a magnet's band edges may be other states in the two methods.", "The remaining notes are on the crystal's structure and ground state.", "r²SCAN+rVV10 can choose the wrong magnetic order, or give one to a crystal that really has none."], "caution": "The crystal's structure or ground state is in some doubt; see the notes after the results.", "values": {"band_gap_eV": 2.06, "gap_type": "indirect, but nearly direct", "least_direct_gap_eV": 2.08, "band_gap_with_spin_orbit_eV": 1.91, "sizes_of_the_largest_moments_within_atomic_spheres_μB": {"Au": 0.61}}, "structure": {"cell": {"a": 5.03, "b": 5.35, "c": 8.632, "alpha": 79.04, "beta": 90.68, "gamma": 72.26}, "sites": [["Bi", "2i", 0.2401, 0.5388, 0.7165], ["Au", "1a", 0, 0, 0], ["F", "2i", 0.1764, 0.3076, 0.933], ["F", "2i", 0.1412, 0.2727, 0.6159], ["F", "2i", 0.1502, 0.2304, 0.2805], ["F", "2i", 0.3148, 0.7701, 0.875], ["F", "2i", 0.3471, 0.7597, 0.5339], ["F", "2i", 0.3637, 0.6853, 0.2197]], "relaxed_in": "r²SCAN+rVV10", "starting_structure": "a guess, made by putting other elements into another crystal's structure, and relaxing or resizing it with learned potentials"}, "ground_state": {"method": "r²SCAN+rVV10", "program": "dft", "energy_above_hull_meV_per_atom": 78, "band_gap_eV": 0.99, "band_gap_with_spin_orbit_eV": 0.84, "magnetic_order": "antiferromagnetic"}, "notes_on_the_results": {"notes": ["The gap with spin–orbit coupling is HSE06's, less the 0.15 eV that the coupling takes from the gap in r²SCAN+rVV10 on this structure.", "The coupling changes the ground state's gap by at most a third, and on average narrows its direct gaps by under a third of the least one, so the bands are taken not to be inverted by it.", "The remaining notes are on the crystal's structure and ground state.", "The ground state's band edges weren't searched for again with spin–orbit coupling, so its gap with that may be too wide."]}, "run_times": {"this_property": ["HSE06 single point with band energies (30 atoms, 18 k-points, bands at 6 k-points, spin-polarised): 60 s on 16 vCPUs (AMD EPYC)."]}}